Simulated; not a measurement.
{"formula": "HfPoS", "space_group": "P3m1", "property": "orbital make-up of the electronic states", "method": {"name": "r²SCAN+rVV10, with Löwdin's projections of the states", "program": "our DFT code", "known_error": "In our tests on 61 crystals, our DFT code and VASP agreed within 0.05 eV on a centre and 1 point on a share nine times in ten, but another choice of orbitals often changes a share by 10 to 60% of itself, and typically moves a centre by 0.1 eV, or by 0.3 for an early metal's d and 0.7 for a metal's p."}, "notes": ["Our DFT code projects the states on free atoms' orbitals, made orthogonal by Löwdin's method, and our own script averages over energy, so counts and shares are approximate.", "A shell's centre is the mean energy of the middle 80% of its filled states, over all its element's atoms, and its marks are the means around their 10% and 90% points. Its count includes its share of the bonds, so a formally empty shell has one too.", "Energies are from the Fermi level, and states are counted down to −17 eV. A shell may have gaps between its marks, so its centre is a mean and needn't be a level. Weight in a distant band can pull a mark far out, and the centre too.", "Densities of states are of both spins, and are converged to about 5%, except beside narrow peaks and in dips. Those at the Fermi level are averaged over about 0.1 eV, so beside a steep edge they take in its tail.", "The rest of the states lies in shells that aren't named, such as most elements' outer s, or in no orbital, as between the atoms. Most metals' empty p shells aren't projected on, so their neighbours' counts and shares take in part of that weight.", "These states are calculated without spin–orbit coupling, which would split Hf 5d and Po 6p.", "The remaining notes are on the crystal's structure and ground state.", "Nearly all the compounds of Po from which the hull is built are copies of like elements' compounds, so a missing competing phase is likelier than usual."], "values": {"filled_shells": {"Hf 5d": {"electrons_per_atom": 2.8, "centre_eV": null, "lower_mark_eV": null, "upper_mark_eV": -1.2}, "Po 6p": {"electrons_per_atom": 4.2, "centre_eV": -2.91, "lower_mark_eV": -5.2, "upper_mark_eV": -1.3}, "S 3p": {"electrons_per_atom": 4.6, "centre_eV": -4.59, "lower_mark_eV": -5.8, "upper_mark_eV": -2.7}}, "states_at_the_fermi_level_per_eV_per_atom": 0.27, "mean_states_per_eV_per_atom_in_ranges_from_the_fermi_level": {"−1.5 to 0 eV": 0.23, "−0.3 to 0 eV": 0.11, "0 to 0.3 eV": 0.46, "0 to 1.5 eV": 0.52}, "shares_at_the_fermi_level_percent": {"Hf 5d": 64, "S 3p": 14, "Po 6p": 14, "the rest": 8}, "states_at_the_fermi_level_per_eV_per_atom_of_its_element": {"Hf 5d": 0.53, "Po 6p": 0.11, "S 3p": 0.12}}, "structure": {"cell": {"a": 3.821, "c": 6.501}, "sites": [["Hf", "1a", 0, 0, 0], ["Po", "1b", "1/3", "2/3", 0.3068], ["S", "1c", "2/3", "1/3", 0.8057]], "relaxed_in": "r²SCAN+rVV10", "starting_structure": "a guess, made by putting other elements into another crystal's structure, with its cell estimated from like compounds, by learned potentials and a fit to DFT's volumes"}, "ground_state": {"method": "r²SCAN+rVV10", "program": "our DFT code", "energy_above_hull_meV_per_atom": 21, "magnetic_order": "none"}, "notes_on_the_results": {"notes": ["Part of Hf 5d lies far down, among the s bands, which pull its lower mark down to −10.8 eV, and can pull its centre too, which comes out at −4.09 eV, so neither is given as a value.", "Within 1.5 eV of the Fermi level the density of states, per eV and atom and averaged over about 0.1 eV, is highest (1.00) at +0.70 eV. It stays above half of that from +0.28 to +0.93 eV. Within 1.5 eV of the Fermi level it is lowest (0.090) at −0.20 eV.", "The remaining notes are on the crystal's structure and ground state.", "Spin–orbit coupling takes the ground state's density of states at the Fermi level from 0.27 to 0.33 per eV per atom."]}, "run_times": {"this_property": ["Our DFT code, r²SCAN+rVV10 single point with density of states (3 atoms, 726 k-points, 4,000-point k-mesh for the density of states): 58 s on 4 vCPUs (Intel Xeon)."]}}